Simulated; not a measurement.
{"series": "Adsorption of the compounds M(NMe2)4 on TiN(111), with a full layer of O in the places of the next N", "what_changes": "the central atom M", "about": "These values are gathered from the members' own records, and the series may have further members that aren't given here. A pair of members is compared in the methods that have both. The methods disagree on it if two put it in opposite orders, each by more than any stated margin, and it's otherwise too close to tell if one is within that margin. Signs are counted likewise. A percentage is null where the mean size is within the margin. Agreement between methods doesn't show that they're right.", "quantities": [{"quantity": "adsorption energy, in eV", "methods_and_checks": ["Plane-wave PAW DFT, with one adsorbate in a periodic slab's cell. A learned potential proposed the poses, r²SCAN+rVV10 relaxed the best, and the other functionals took its lowest structure, which they relaxed again on metals and left as it was elsewhere, so another form may be lower in them. Each value is for the lowest structure found in which the adsorbate stays whole, counted from the clean slab and the free adsorbate, and is negative for binding. A member that reacted in every start, or in effect in its lowest structure, is missing. Reactions weren't searched for and no barrier was calculated, so a member with no remark on a lower product may be only metastable too. Members can also differ in their cell, as each one's coverage shows, and unlike surfaces in their slab's thickness and in how fully they're ended."], "members": [{"member": "Zr(NMe2)4", "note": "0.7 per nm²; N bonded to the surface's Ti at 1.97 Å, with 1 Zr–N bond much stretched, with 6 Ti–N bonds of the slab opened; the search also met a lower product of a reaction, at -2.82 eV in r²SCAN+rVV10; its class is unchecked against measurements; its own record has a doubt", "r²SCAN+rVV10": -2.47, "rev-vdW-DF2": -2.08, "vdW-DF2": -2.94}, {"member": "Mo(NMe2)4", "note": "1.1 per nm²; N bonded to the surface's Ti at 2.05 Å, with 3 Ti–N bonds of the slab opened; its class is unchecked against measurements", "r²SCAN+rVV10": -1.68, "rev-vdW-DF2": -1.46, "vdW-DF2": -2.02}, {"member": "Sn(NMe2)4", "note": "1.1 per nm²; N bonded to the surface's Ti at 2.27 Å, with 3 Ti–N bonds of the slab opened; its class is unchecked against measurements", "r²SCAN+rVV10": -1.75, "rev-vdW-DF2": -1.54, "vdW-DF2": -2.09}, {"member": "Hf(NMe2)4", "note": "0.7 per nm²; N bonded to the surface's Ti at 1.99 Å, with 1 Hf–N bond much stretched, with 6 Ti–N bonds of the slab opened; its class is unchecked against measurements; its own record has a doubt", "r²SCAN+rVV10": -2.29, "rev-vdW-DF2": -1.9, "vdW-DF2": -2.76}], "agreement": {"margin": 0.05, "all methods": {"on_each_member's_sign": {"agree": 4, "disagree": 0}, "on_each_pair's_order": {"agree": 6, "disagree": 0}}, "rev-vdW-DF2 against r²SCAN+rVV10": {"on_each_member's_sign": {"agree": 4, "disagree": 0}, "on_each_pair's_order": {"agree": 6, "disagree": 0}, "mean_difference": 0.303, "mean_absolute_difference_as_percent_of_the_mean_size": 14.8, "mean_absolute_difference_in_changes_between_members_as_percent_of_their_mean_size": 24.4}, "vdW-DF2 against r²SCAN+rVV10": {"on_each_member's_sign": {"agree": 4, "disagree": 0}, "on_each_pair's_order": {"agree": 6, "disagree": 0}, "mean_difference": -0.405, "mean_absolute_difference_as_percent_of_the_mean_size": 19.8, "mean_absolute_difference_in_changes_between_members_as_percent_of_their_mean_size": 17.9}}}]}